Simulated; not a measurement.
{"formula": "BaZrCl6", "space_group": "C2/c", "property": "orbital make-up of the electronic states", "method": {"name": "r²SCAN+rVV10, with Löwdin's projections of the states", "program": "our DFT code", "known_error": "In our tests on 61 crystals, our DFT code and VASP agreed within 0.05 eV on a centre and 1 point on a share nine times in ten, but another choice of orbitals often changes a share by 10 to 60% of itself, and typically moves a centre by 0.1 eV, or by 0.3 for an early metal's d and 0.7 for a metal's p."}, "notes": ["Our DFT code projects the states on free atoms' orbitals, made orthogonal by Löwdin's method, and our own script averages over energy, so counts and shares are approximate.", "A shell's centre is the mean energy of the middle 80% of its filled states, over all its element's atoms, and its marks are the means around their 10% and 90% points. Its count includes its share of the bonds, so a formally empty shell has one too.", "Energies are from the valence-band top, and states are counted down to −17 eV. A shell may have gaps between its marks, so its centre is a mean and needn't be a level. Weight in a distant band can pull a mark far out, and the centre too.", "The shares of the highest filled and the lowest empty state are means over any states that are degenerate with them. Those within 0.3 eV can differ, since a flatter band nearby can outweigh that state.", "The rest of the states lies in shells that aren't named, such as most elements' outer s, or in no orbital, as between the atoms. Most metals' empty p shells aren't projected on, so their neighbours' counts and shares take in part of that weight.", "The empty d shell of Ba is projected on for the shares, and not for the counts.", "The d shell of Ba is wide enough to take in part of the neighbours' states, so its weight in the filled states can be too high.", "These states are calculated without spin–orbit coupling, which would split Ba 5p.", "The remaining notes are on the crystal's structure and ground state.", "The gap of a halide in r²SCAN+rVV10 is typically 25 to 35% too narrow, by our tests."], "values": {"filled_shells": {"Ba 5p": {"electrons_per_atom": 6.0, "centre_eV": -10.77, "lower_mark_eV": -11.0, "upper_mark_eV": -10.7}, "Zr 4d": {"electrons_per_atom": 2.4, "centre_eV": null, "lower_mark_eV": null, "upper_mark_eV": -1.6}, "Cl 3p": {"electrons_per_atom": 5.5, "centre_eV": -1.44, "lower_mark_eV": -2.7, "upper_mark_eV": -0.3}}, "shares_within_0.3_eV_of_the_valence_band_top_percent": {"Cl 3p": 98, "Zr 4d": 1, "the rest": 1}, "shares_within_0.3_eV_of_the_conduction_band_bottom_percent": {"Zr 4d": 78, "Cl 3p": 16, "Ba 5d": 2, "the rest": 5}, "shares_of_the_highest_filled_state_percent": {"Cl 3p": 99, "Zr 4d": 1}, "shares_of_the_lowest_empty_state_percent": {"Zr 4d": 79, "Cl 3p": 12, "Ba 5d": 2, "the rest": 7}}, "structure": {"cell": {"a": 10.017, "b": 8.471, "c": 10.748, "beta": 92.07}, "sites": [["Ba", "4e", 0, 0.5244, 0.25], ["Zr", "4c", 0.25, 0.25, 0], ["Cl", "8f", 0.0283, 0.1736, 0.918], ["Cl", "8f", 0.1781, 0.4699, 0.501], ["Cl", "8f", 0.1827, 0.214, 0.2184]], "relaxed_in": "r²SCAN+rVV10", "starting_structure": "a guess, made by putting other elements into another crystal's structure, and relaxing or resizing it with learned potentials"}, "ground_state": {"method": "r²SCAN+rVV10", "program": "our DFT code", "energy_above_hull_meV_per_atom": 0, "magnetic_order": "none"}, "notes_on_the_results": {"notes": ["Part of Zr 4d lies far down, among the s bands, which pull its lower mark down to −12.1 eV, and can pull its centre too, which comes out at −3.17 eV, so neither is given as a value.", "The highest energy at which Ba 5p holds most of the states is −10.59 eV, and the next band begins 7.35 eV above that."]}, "run_times": {"this_property": ["Our DFT code, r²SCAN+rVV10 single point with density of states, 2 runs (16 atoms, 48 k-points, 486-point k-mesh for the density of states): 36 to 42 s each on 16 vCPUs (Intel Xeon).", "Of these, the runs added for the analysis of the shells (methods run: r²SCAN+rVV10) used 11 vCPU-minutes.", "Of these, the runs added for the analysis of the band edges (methods run: r²SCAN+rVV10) used 9.6 vCPU-minutes.", "A calculation may also rest on runs that weren't added for it."]}}